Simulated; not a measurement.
{"property": "local vibrational modes of a defect", "host": "hafnon, HfSiO₄", "formula": "HfSiO4", "defect": "F on a site of O paired with Ti on a site of Hf", "symbol": "F_O–Ti_Hf", "charge": "0", "space_group_of_the_host": "I4_1/amd", "series": ["Local modes of F on a site of O paired with another defect, in hafnon, HfSiO₄", "Local modes of F_O–Ti_Hf in hafnon, HfSiO₄, by charge", "Local modes of F_O–Ti_Hf(0) across hosts"], "method": "Every value is calculated by DFT, and not measured, in the plane-wave PAW program VASP 6.6.1, and is in the meta-GGA r²SCAN unless it's under another method's name. The cell has 96 sites, on the lattice of r²SCAN in our DFT code, with one mean-value k-point, a cutoff of 500 eV and the PAW files F_GW_new, Hf_sv_GW, O_GW_new, Si and Ti_sv_GW. Each run began with a rough one in PBEsol. The form and spin that it starts from were the lowest at this charge in HSE06, in a search of many sites, shapes and spins in our DFT code, on an earlier build, in which this charge is stable for some Fermi levels. That leaves out states whose carrier spreads into the host's bands. Such a search misses a lower form in about 4% of cases. r²SCAN relaxed that start, and moved the light atom (F#1) by ±0.02 Å along three axes. The other force constants began as the perfect supercell's in r²SCAN, with guessed springs for new bonds. Those that a local mode needs were then calculated, by further moves along it, until at least 95% of it lay along calculated moves. That analysis is by our own code. To compare methods, the screened hybrid HSE06 and the GGAs PBEsol and RPBE were each set to relax the defect in that cell, and to move it there along the highest of those modes, up to three (only the highest of a degenerate set), allowing for a small change in their shape. All keep that one lattice. Each method's own would change its values. There is no dispersion term, spin–orbit coupling, temperature or zero-point expansion of the lattice.", "lab_check": "For modes of heavier atoms, r²SCAN passed a check against 45 measured lines in semiconductors, with none in an oxide. It found no mode for one. Its harmonic values of the rest were 2.0% off on average and 9% at worst, and its changes between defects in one host were 8% off, with the right sign in 269 of the 270 that were over 3%. HSE06 was about 2% off, and PBEsol and RPBE 3 to 4% too low. Over both H and heavier atoms, 45 isotope shifts were 4.6% off. Most of the measured lines were read in abstracts, reviews and tables, and no mode in a gap of the host's bands was among them.", "known_error": "In 95 defects in oxides, nitrides and other crystals with wide gaps, a cell of about twice this size changed local modes by 0.5% on average and 2.6% at most, but for one that relaxed otherwise. A 2×2×2 k-mesh changed those of about 120 defects by 0.2% on average and 3% at most. Harder PAW files at 950 eV changed 115 defects' modes by 0.5% on average and 7% at most. Moving every atom changed three defects' by at most 0.2%. A mode near a band's edge can count as local in one cell and not in another, and one can be missed if it's weakly localised, above all in a gap, or if it lies mostly on a displaced neighbour. Under 1,000 cm⁻¹ HSE06's values, which come from its forces, are now and then rough. ", "definitions": "A local mode here lies outside the perfect crystal's phonon bands (over 1% above their top, or in a gap and 2.5% clear of them), and has at least 30% of its kinetic energy on the light atoms and their neighbours. The defect's other atoms may have modes of their own, which are given apart, and only where they were calculated and lie over 2% above the bands. The point group is that of the atoms within about 3 Å of the defect, to 0.05 Å. Modes that it makes degenerate are given as one, at their mean, since the cell's shape and its k-points can split them, and can lower the point group too. Wavenumbers are harmonic unless they're called anharmonic, and are for each element's commonest isotope. Whether a mode shows in infrared absorption or Raman scattering isn't calculated. A light atom's force constants and own wavenumbers are with every other atom held, along its three principal axes, and aren't lines of a spectrum. Its quartiles are those of the wavenumbers among which its kinetic energy along that axis is shared once all atoms move. Inside the host's bands these are rough, since they rest mostly on the perfect crystal's force constants, and are no sharp lines. A small v is a vacancy.", "structure_in_r²SCAN": {"shape": "One F lies on a 3-fold site of O, with 1 Si at 1.64 Å and 1 Hf at 2.22 Å. One Ti lies on an 8-fold site of Hf, with 7 O at 2.01 to 2.32 Å. Those two atoms are 2.76 Å apart.", "point_group": "Cs", "atoms_Å": {"F#1": "0.000 0.000 0.000", "Si#2": "0.000 -1.404 -0.856", "Hf#3": "0.000 2.101 0.709", "Ti#4": "0.000 -1.405 2.378"}, "largest_force_left_eV/Å": 0.008}, "electrons_in_r²SCAN": {"net_spin_μB": 1, "moments_in_the_atoms'_spheres_μB": {"Ti#4": 0.85}, "least_gap_within_one_spin_at_the_k_point_eV": 1.14, "energies_of_other_net_spins_above_it_unrelaxed_eV": {"3 μB": 5.11}}, "top_of_the_host's_phonon_bands_in_r²SCAN": "1117 cm⁻¹, from the force constants of a perfect cell of 180 sites. Those lack the long-range field of the longest longitudinal optical waves, which may lie higher, or in a gap. Without that field a gap among the optical bands can also close, and a mode in it then isn't listed.", "local_modes": [{"r²SCAN_wavenumber_cm⁻¹": 755, "degeneracy": 1, "lies": "in the gap between the host's phonon bands, from 681 to 877 cm⁻¹", "motion": "It mainly stretches Si#2–F#1.", "shares_of_its_kinetic_energy": {"F#1": 0.55, "Si#2": 0.36}, "moves_for_a_longest_of_1": {"F#1": "0.00 0.89 0.46", "Si#2": "0.00 -0.57 -0.34"}, "changes_of_bonds_with_those_moves": {"F#1–Si#2": 1.67, "F#1–Hf#3": -0.98}, "direction_of_F#1's_move": "63° from the c axis", "isotopes_in_r²SCAN": [{"change": "³⁰Si in place of ²⁸Si at Si#2", "wavenumber_cm⁻¹": 746, "shift_cm⁻¹": -9.0}], "by_method_cm⁻¹": {"r²SCAN": 755, "HSE06": 757, "PBEsol": 740, "RPBE": 748}, "methods'_range_as_%_of_their_mean": 2.3}], "light_atoms_in_r²SCAN": [{"atom": "F#1", "neighbours_Å": {"Si#2": 1.645, "Hf#3": 2.217}, "angle_between_them_°": 167, "principal_axes": [{"axis": "0.00 0.89 0.45", "force_constant_eV/Å²": 28.1, "own_wavenumber_cm⁻¹": 634, "quartiles_cm⁻¹": [370, 760, 760]}, {"axis": "-0.01 0.45 -0.89", "force_constant_eV/Å²": 6.27, "own_wavenumber_cm⁻¹": 300, "quartiles_cm⁻¹": [230, 270, 300]}, {"axis": "1.00 0.01 -0.01", "force_constant_eV/Å²": 3.25, "own_wavenumber_cm⁻¹": 216, "quartiles_cm⁻¹": [130, 160, 210]}]}], "bonds_by_method_Å": {"F#1–Si#2": {"r²SCAN": 1.645, "HSE06": 1.642, "PBEsol": 1.652, "RPBE": 1.653}}, "host_crystal": {"primitive_cell_Å": ["3.2906 3.2906 2.9854", "-3.2906 -3.2906 2.9854", "3.2906 -3.2906 -2.9854"], "supercell_matrices": {"96 sites": [[-2, 0, 0], [0, 0, -2], [-2, -2, -2]]}}, "run_times": ["r²SCAN relaxation, force constants and local modes, in VASP, in the small cell (96 atoms): 2,366 s on 16 vCPUs (AMD EPYC).", "HSE06 relaxation and displacements, in VASP, in the small cell (96 atoms): 11,438 s on 32 vCPUs (AMD EPYC).", "PBEsol relaxation and displacements, in VASP, in the small cell (96 atoms): 1,044 s on 16 vCPUs (Intel Xeon).", "RPBE relaxation and displacements, in VASP, in the small cell (96 atoms): 1,324 s on 16 vCPUs (AMD EPYC).", "r²SCAN single point at another spin, in VASP, in the small cell (96 atoms): 344 s on 16 vCPUs (AMD EPYC)."]}